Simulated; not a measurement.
{"material": "Fm-3m HfC(100) on I-42m Cu₂HgSiTe₄(001)", "family": "metals on semiconductors and insulators", "design": {"substrate": "Cu2HgSiTe4", "film": "HfC", "fit": 1}, "method": "One abrupt interface between two stoichiometric slabs in vacuum, at 0 K, with the film strained to the substrate. Each crystal was relaxed beforehand in r²SCAN+rVV10 in VASP. The learned potential PET-MAD ranked its faces and endings, and with D3 chose the arrangement, and but for a ferromagnet set the film's thinning and inner displacements and each slab's far face, which DFT holds as they are. r²SCAN+rVV10 in our DFT code (PAW, 480 eV, dipole correction) relaxed up to 6 Å on each side of the interface, and the same atoms of each slab alone, for up to three pairs of endings. The values are those of the pair with the highest work of separation less what its two cuts cost in the potential. Band edges are those of the unstrained bulk crystals in HSE06, plus any spin–orbit shift from r²SCAN in VASP, lined up by the atoms' potentials in each slab's middle, and followed to the interface along any field there.", "check_against_measurements": {"summary": "The barriers were compared with published measurements on 249 pairs, whatever face was measured and with a pair's two barriers related by its measured gap, and were 0.45 eV off for electrons and 0.53 for holes (root mean square), with the largest misses on wide gaps. Their differences between two substrates under one metal beat predicting none, though for electrons only narrowly without the gaps of over 5 eV, but those between two metals on one substrate didn't: they were 0.44 eV off against 0.38, though 70% of those measured at 0.2 eV or more had the right sign. The works were compared with those of 62 pairs, mostly from liquid drops on ceramics or glass and then raised by 28% (the median by which the solid metals' calculated surface energies exceed their liquids' measured surface tensions), and were 0.76 J/m² too high on average, most of all on nitrides, SiC and diamond, and their differences were worse than predicting none (1.04 against 0.54 J/m²). The dipole is unchecked. Where two metals' barriers were calculated to differ by 0.65 eV or more, the measured difference was typically a third of that, so a ranking of metals is the calculation's, and may not hold in real contacts. The 25 electron barriers that were calculated at 0.6 eV or less, with 1.5 eV or more for holes, were 0.5 eV too low on average. About a fifth of the library was added after this comparison: most of its magnets, ordered alloys and semimetals, every crystal of over 24 atoms, and those with Pr, Nd or a noble gas. Eleven electron barriers with those metals, seven of them Cr's, were then 0.77 eV off, or 0.43 without Cr on BN, which was 2.2 eV too low. Three more were stopped unfinished.", "properties": {"electron barrier": {"bar": "missed, with an error in a change of substrate of 0.63 eV, against a bar of 0.40 and 1.31 for predicting no change", "least_change_taken_as_resolved": "0.65 eV"}, "hole barrier": {"bar": "missed, with an error in a change of substrate of 0.80 eV, against a bar of 0.40 and 1.71 for predicting no change", "least_change_taken_as_resolved": "0.8 eV"}}, "failed": {"a barrier's change between two metals on one substrate": "an error of 0.44 eV, against a bar of 0.40 and 0.38 for predicting no change", "work of separation": "an error in a change of 1.04 J/m², against a bar of 0.45 and 0.54 for predicting no change"}}, "warnings": ["Spin–orbit coupling may close or invert Cu₂HgSiTe₄'s gap, which these edges don't allow for, so they may be out by a few tenths of an eV.", "Nothing tests whether the two crystals would react, or whether this interface could be grown. Other faces, endings or oxygen contents can give very different values."], "caution": "Some of these results are doubtful; see the notes after them.", "substrate": {"formula": "Cu2HgSiTe4", "space_group": "I-42m", "lattice_lengths_A": [6.121, 6.121, 11.793], "face": "(001)", "cells_in_the_ending": 1, "outer_planes_before_relaxing": "Cu, Te₂ at 1.4 Å, HgSi at 2.9 Å", "hse06_gap_eV": 0.69, "spin_orbit_coupling_included": true, "bare_ionisation_energy_eV": 4.79, "bare_electron_affinity_eV": 4.1}, "film": {"formula": "HfC", "space_group": "Fm-3m", "lattice_lengths_A": [4.632, 4.632, 4.632], "face": "(100)", "cells_in_the_ending": 1, "outer_planes_before_relaxing": "HfC, HfC at 2.3 Å", "bare_work_function_eV": 4.33}, "fit": "13 cells of HfC(100) on 4 of Cu₂HgSiTe₄(001), with [05-1] along [100], in 149.9 Å² and 258 atoms; the film is strained by +3.7% and +3.7% in the plane and −1.2% along its normal", "values": {"electron_barrier_eV": 0.41, "hole_barrier_eV": 0.29, "work_of_separation_J_per_m2": 0.96, "shortest_distance_across_A": 1.92, "interface_dipole_eV": -0.18}, "standard_errors": {}, "definitions": {"electron_barrier_eV": "The substrate's conduction edge less the Fermi level.", "hole_barrier_eV": "The Fermi level less the substrate's valence edge.", "work_of_separation_J_per_m2": "The energy to part the interface into two relaxed slabs, with the film still strained.", "shortest_distance_across_A": "The shortest distance between an atom of the substrate and one of the film.", "interface_dipole_eV": "How far joining raises the film's levels against the substrate's, from where a common vacuum level puts them."}, "search": ["the learned potential PET-MAD, with D3's dispersion, relaxed 32 placings, and has a work of separation of 0.97 J/m² for this one", "Cu₂HgSiTe₄ ends, before relaxing and in one cell of its face, in Cu, Te₂ at 1.4 Å, HgSi at 2.9 Å", "HfC ends, before relaxing and in one cell of its face, in HfC, HfC at 2.3 Å"], "other_endings": [], "bonding": "shortest distance across 1.92 Å (C–Cu, the film's atom first); contacts within 1.17 times their covalent radii and 0.7 Å of both atoms' shortest: C–Cu 2.7 per nm² at 1.92–1.97 Å, C–Te 0.7 per nm² at 2.26 Å, Hf–Te 4.7 per nm² at 3.16–3.35 Å", "structure": {"cell_A": [[12.243, 0.0, 0.0], [0.0, 12.243, 0.0], [0.0, 0.0, 46.08]], "symbols": "Cu Te Te Hg Si Te Te Cu Cu Te Te Hg Si Te Te Cu Cu Te Te Hg Si Te Te Cu Cu Te Te Hg Si Te Te Cu Cu Te Te Hg Si Te Te Cu Cu Te Te Hg Si Te Te Cu Cu Te Te Hg Si Te Te Cu Cu Te Te Hg Si Te Te Cu Cu Te Te Hg Si Te Te Cu Cu Te Te Hg Si Te Te Cu Cu Te Te Hg Si Te Te Cu Cu Te Te Hg Si Te Te Cu Cu Te Te Hg Si Te Te Cu Cu Te Te Hg Si Te Te Cu Cu Te Te Hg Si Te Te Cu Cu Te Te Hg Si Te Te Cu Hf C Hf C Hf C Hf C Hf C Hf C Hf C Hf C Hf C Hf C Hf C Hf C Hf C Hf C Hf C Hf C Hf C Hf C Hf C Hf C Hf C Hf C Hf C Hf C Hf C Hf C Hf C Hf C Hf C Hf C Hf C Hf C Hf C Hf C Hf C Hf C Hf C Hf C Hf C Hf C Hf C Hf C Hf C Hf C Hf C Hf C Hf C Hf C Hf C Hf C Hf C Hf C Hf C Hf C Hf C Hf C Hf C Hf C Hf C Hf C Hf C Hf C Hf C Hf C Hf C", "substrate_atoms": 128, "positions_from_the_learned_potential_A": [[3.06, 0.05, 6.5], [1.2, 4.62, 6.53], [4.97, 1.53, 6.53], [3.05, 3.05, 8.03], [12.24, 12.24, 8.2], [4.69, 4.71, 9.75], [1.43, 1.41, 9.76], [6.12, 3.06, 11.1], [3.06, 6.12, 11.1], [4.46, 1.66, 12.45], [1.66, 4.46, 12.45], [0.0, 0.0, 14.05], [3.06, 3.06, 14.05], [1.66, 1.66, 15.65], [4.46, 4.46, 15.65], [3.06, 0.0, 17.0], [0.0, 3.06, 17.0], [1.4, 4.72, 18.35], [4.72, 1.4, 18.35], [3.06, 3.06, 19.95], [0.0, 0.0, 19.95], [4.72, 4.72, 21.54], [1.4, 1.4, 21.54], [6.12, 3.06, 22.89], [3.06, 6.12, 22.89], [4.46, 1.65, 24.2], [1.61, 4.45, 24.27], [11.96, 11.98, 25.76], [2.91, 2.86, 25.78], [1.51, 1.36, 27.25], [3.82, 4.5, 27.44], [0.58, 3.31, 28.59], [3.06, 6.17, 6.5], [1.2, 10.75, 6.53], [4.97, 7.65, 6.53], [3.05, 9.17, 8.03], [12.24, 6.12, 8.2], [4.69, 10.83, 9.75], [1.43, 7.53, 9.76], [6.12, 9.18, 11.1], [3.06, 12.24, 11.1], [4.46, 7.78, 12.45], [1.66, 10.58, 12.45], [0.0, 6.12, 14.05], [3.06, 9.18, 14.05], [1.66, 7.78, 15.65], [4.46, 10.58, 15.65], [3.06, 6.12, 17.0], [0.0, 9.18, 17.0], [1.4, 10.84, 18.35], [4.72, 7.52, 18.35], [3.06, 9.18, 19.95], [0.0, 6.12, 19.95], [4.72, 10.84, 21.54], [1.4, 7.52, 21.54], [6.12, 9.18, 22.89], [3.06, 12.24, 22.89], [4.51, 7.79, 24.31], [1.64, 10.6, 24.16], [12.23, 6.09, 26.0], [3.08, 9.32, 25.78], [2.04, 7.74, 27.43], [4.42, 10.91, 27.21], [12.16, 8.57, 28.59], [9.18, 0.05, 6.5], [7.32, 4.62, 6.53], [11.09, 1.53, 6.53], [9.17, 3.05, 8.03], [6.12, 12.24, 8.2], [10.81, 4.71, 9.75], [7.55, 1.41, 9.76], [12.24, 3.06, 11.1], [9.18, 6.12, 11.1], [10.58, 1.66, 12.45], [7.78, 4.46, 12.45], [6.12, 0.0, 14.05], [9.18, 3.06, 14.05], [7.78, 1.66, 15.65], [10.58, 4.46, 15.65], [9.18, 0.0, 17.0], [6.12, 3.06, 17.0], [7.52, 4.72, 18.35], [10.84, 1.4, 18.35], [9.18, 3.06, 19.95], [6.12, 0.0, 19.95], [10.84, 4.72, 21.54], [7.52, 1.4, 21.54], [12.24, 3.06, 22.89], [9.18, 6.12, 22.89], [10.52, 1.67, 24.25], [7.75, 4.53, 24.34], [6.38, 0.06, 25.67], [9.17, 3.08, 25.9], [7.53, 1.87, 27.46], [10.49, 4.37, 27.67], [6.02, 3.84, 28.57], [9.18, 6.17, 6.5], [7.32, 10.75, 6.53], [11.09, 7.65, 6.53], [9.17, 9.17, 8.03], [6.12, 6.12, 8.2], [10.81, 10.83, 9.75], [7.55, 7.53, 9.76], [12.24, 9.18, 11.1], [9.18, 12.24, 11.1], [10.58, 7.78, 12.45], [7.78, 10.58, 12.45], [6.12, 6.12, 14.05], [9.18, 9.18, 14.05], [7.78, 7.78, 15.65], [10.58, 10.58, 15.65], [9.18, 6.12, 17.0], [6.12, 9.18, 17.0], [7.52, 10.84, 18.35], [10.84, 7.52, 18.35], [9.18, 9.18, 19.95], [6.12, 6.12, 19.95], [10.84, 10.84, 21.54], [7.52, 7.52, 21.54], [12.24, 9.18, 22.89], [9.18, 12.24, 22.89], [10.66, 7.72, 24.27], [7.9, 10.5, 24.22], [5.94, 5.97, 26.06], [8.98, 8.83, 25.93], [7.44, 7.56, 28.35], [10.6, 10.31, 27.45], [5.13, 9.02, 28.66], [8.03, 4.84, 39.51], [7.56, 7.2, 39.58], [7.56, 7.2, 37.28], [8.03, 4.84, 37.32], [8.03, 4.84, 35.02], [7.56, 7.2, 35.02], [7.54, 7.2, 32.74], [8.03, 4.84, 32.72], [8.11, 4.78, 30.55], [7.55, 7.16, 30.52], [0.5, 5.79, 39.51], [0.03, 8.14, 39.58], [0.03, 8.14, 37.28], [0.5, 5.78, 37.32], [0.5, 5.78, 35.02], [0.03, 8.14, 35.02], [0.04, 8.17, 32.74], [0.5, 5.79, 32.71], [0.49, 5.79, 30.54], [12.23, 8.13, 30.46], [9.92, 7.67, 39.51], [9.45, 10.02, 39.58], [9.45, 10.02, 37.28], [9.91, 7.67, 37.32], [9.92, 7.67, 35.02], [9.45, 10.02, 35.02], [9.46, 10.04, 32.77], [9.91, 7.68, 32.73], [9.93, 7.67, 30.56], [9.4, 10.05, 30.54], [5.21, 6.73, 39.51], [4.74, 9.08, 39.58], [4.74, 9.08, 37.28], [5.21, 6.73, 37.32], [5.21, 6.73, 35.02], [4.74, 9.08, 35.02], [4.72, 9.09, 32.73], [5.21, 6.71, 32.71], [5.14, 6.7, 30.54], [4.71, 9.03, 30.5], [2.38, 8.61, 39.51], [1.91, 10.97, 39.58], [1.91, 10.97, 37.28], [2.38, 8.61, 37.32], [2.38, 8.61, 35.02], [1.91, 10.97, 35.02], [1.91, 10.96, 32.74], [2.37, 8.61, 32.7], [2.37, 8.61, 30.47], [1.9, 10.98, 30.46], [11.8, 10.49, 39.51], [11.33, 0.61, 39.58], [11.33, 0.61, 37.28], [11.8, 10.49, 37.32], [11.8, 10.49, 35.02], [11.33, 0.61, 35.02], [11.35, 0.62, 32.76], [11.8, 10.5, 32.72], [11.75, 10.59, 30.51], [11.31, 0.62, 30.47], [8.98, 0.14, 39.51], [8.5, 2.49, 39.58], [8.51, 2.49, 37.28], [8.97, 0.13, 37.32], [8.98, 0.13, 35.02], [8.51, 2.49, 35.02], [8.51, 2.48, 32.78], [8.98, 0.14, 32.73], [8.99, 0.15, 30.53], [8.56, 2.5, 30.55], [7.09, 9.55, 39.51], [6.62, 11.91, 39.58], [6.62, 11.91, 37.28], [7.09, 9.55, 37.32], [7.09, 9.55, 35.02], [6.62, 11.91, 35.02], [6.61, 11.9, 32.77], [7.09, 9.56, 32.73], [7.18, 9.66, 30.55], [6.63, 11.91, 30.48], [4.27, 11.44, 39.51], [3.8, 1.55, 39.58], [3.8, 1.55, 37.28], [4.26, 11.44, 37.32], [4.27, 11.44, 35.02], [3.8, 1.55, 35.02], [3.78, 1.55, 32.74], [4.26, 11.42, 32.7], [4.24, 11.47, 30.47], [3.82, 1.52, 30.47], [1.44, 1.08, 39.51], [0.97, 3.43, 39.58], [0.97, 3.43, 37.28], [1.44, 1.08, 37.32], [1.44, 1.08, 35.02], [0.97, 3.43, 35.02], [0.98, 3.41, 32.73], [1.44, 1.08, 32.7], [1.47, 1.03, 30.45], [0.98, 3.47, 30.45], [10.86, 2.96, 39.51], [10.39, 5.31, 39.58], [10.39, 5.32, 37.28], [10.86, 2.96, 37.32], [10.86, 2.96, 35.02], [10.39, 5.32, 35.02], [10.4, 5.32, 32.77], [10.87, 2.96, 32.73], [10.79, 2.93, 30.53], [10.39, 5.38, 30.53], [6.15, 2.02, 39.51], [5.68, 4.37, 39.58], [5.68, 4.37, 37.28], [6.15, 2.02, 37.32], [6.15, 2.02, 35.02], [5.68, 4.37, 35.02], [5.68, 4.35, 32.73], [6.15, 2.01, 32.73], [6.17, 1.93, 30.55], [5.74, 4.36, 30.43], [3.32, 3.9, 39.51], [2.85, 6.26, 39.58], [2.86, 6.26, 37.28], [3.32, 3.9, 37.32], [3.33, 3.9, 35.02], [2.85, 6.26, 35.02], [2.84, 6.25, 32.75], [3.33, 3.89, 32.7], [3.33, 3.89, 30.46], [2.86, 6.24, 30.49]], "relaxed_positions_A": [[3.06, 0.05, 6.5], [1.2, 4.62, 6.53], [4.97, 1.53, 6.53], [3.05, 3.05, 8.03], [12.24, 12.24, 8.2], [4.69, 4.71, 9.75], [1.43, 1.41, 9.76], [6.12, 3.06, 11.1], [3.06, 6.12, 11.1], [4.46, 1.66, 12.45], [1.66, 4.46, 12.45], [0.0, 0.0, 14.05], [3.06, 3.06, 14.05], [1.66, 1.66, 15.65], [4.46, 4.46, 15.65], [3.06, 0.0, 17.0], [0.0, 3.06, 17.0], [1.4, 4.72, 18.35], [4.72, 1.4, 18.35], [3.06, 3.06, 19.95], [0.0, 0.0, 19.95], [4.72, 4.72, 21.54], [1.4, 1.4, 21.54], [6.12, 3.06, 22.89], [3.06, 6.12, 22.89], [4.46, 1.65, 24.19], [1.59, 4.47, 24.26], [11.96, 11.99, 25.76], [2.91, 2.88, 25.76], [1.53, 1.4, 27.25], [3.84, 4.54, 27.42], [0.57, 3.37, 28.57], [3.06, 6.17, 6.5], [1.2, 10.75, 6.53], [4.97, 7.65, 6.53], [3.05, 9.17, 8.03], [12.24, 6.12, 8.2], [4.69, 10.83, 9.75], [1.43, 7.53, 9.76], [6.12, 9.18, 11.1], [3.06, 12.24, 11.1], [4.46, 7.78, 12.45], [1.66, 10.58, 12.45], [0.0, 6.12, 14.05], [3.06, 9.18, 14.05], [1.66, 7.78, 15.65], [4.46, 10.58, 15.65], [3.06, 6.12, 17.0], [0.0, 9.18, 17.0], [1.4, 10.84, 18.35], [4.72, 7.52, 18.35], [3.06, 9.18, 19.95], [0.0, 6.12, 19.95], [4.72, 10.84, 21.54], [1.4, 7.52, 21.54], [6.12, 9.18, 22.89], [3.06, 12.24, 22.89], [4.51, 7.79, 24.3], [1.64, 10.6, 24.15], [12.21, 6.11, 25.98], [3.09, 9.33, 25.77], [2.01, 7.77, 27.42], [4.43, 10.89, 27.22], [12.13, 8.55, 28.57], [9.18, 0.05, 6.5], [7.32, 4.62, 6.53], [11.09, 1.53, 6.53], [9.17, 3.05, 8.03], [6.12, 12.24, 8.2], [10.81, 4.71, 9.75], [7.55, 1.41, 9.76], [12.24, 3.06, 11.1], [9.18, 6.12, 11.1], [10.58, 1.66, 12.45], [7.78, 4.46, 12.45], [6.12, 0.0, 14.05], [9.18, 3.06, 14.05], [7.78, 1.66, 15.65], [10.58, 4.46, 15.65], [9.18, 0.0, 17.0], [6.12, 3.06, 17.0], [7.52, 4.72, 18.35], [10.84, 1.4, 18.35], [9.18, 3.06, 19.95], [6.12, 0.0, 19.95], [10.84, 4.72, 21.54], [7.52, 1.4, 21.54], [12.24, 3.06, 22.89], [9.18, 6.12, 22.89], [10.52, 1.67, 24.24], [7.75, 4.52, 24.32], [6.39, 0.08, 25.68], [9.18, 3.08, 25.91], [7.54, 1.86, 27.49], [10.49, 4.43, 27.69], [5.99, 3.85, 28.56], [9.18, 6.17, 6.5], [7.32, 10.75, 6.53], [11.09, 7.65, 6.53], [9.17, 9.17, 8.03], [6.12, 6.12, 8.2], [10.81, 10.83, 9.75], [7.55, 7.53, 9.76], [12.24, 9.18, 11.1], [9.18, 12.24, 11.1], [10.58, 7.78, 12.45], [7.78, 10.58, 12.45], [6.12, 6.12, 14.05], [9.18, 9.18, 14.05], [7.78, 7.78, 15.65], [10.58, 10.58, 15.65], [9.18, 6.12, 17.0], [6.12, 9.18, 17.0], [7.52, 10.84, 18.35], [10.84, 7.52, 18.35], [9.18, 9.18, 19.95], [6.12, 6.12, 19.95], [10.84, 10.84, 21.54], [7.52, 7.52, 21.54], [12.24, 9.18, 22.89], [9.18, 12.24, 22.89], [10.62, 7.74, 24.29], [7.88, 10.52, 24.21], [5.95, 5.95, 25.99], [8.96, 8.88, 25.95], [7.5, 7.55, 28.29], [10.58, 10.34, 27.47], [5.15, 8.95, 28.63], [8.04, 4.84, 39.5], [7.57, 7.19, 39.57], [7.57, 7.19, 37.28], [8.04, 4.84, 37.32], [8.04, 4.84, 35.01], [7.57, 7.19, 35.01], [7.57, 7.2, 32.74], [8.05, 4.84, 32.72], [8.08, 4.79, 30.53], [7.55, 7.14, 30.51], [0.51, 5.78, 39.5], [0.04, 8.13, 39.57], [0.04, 8.13, 37.28], [0.51, 5.78, 37.32], [0.51, 5.78, 35.01], [0.04, 8.13, 35.01], [0.05, 8.15, 32.73], [0.51, 5.78, 32.71], [0.49, 5.77, 30.54], [12.24, 8.13, 30.47], [9.93, 7.66, 39.5], [9.45, 10.02, 39.57], [9.46, 10.02, 37.28], [9.92, 7.66, 37.32], [9.93, 7.66, 35.01], [9.46, 10.02, 35.01], [9.47, 10.03, 32.75], [9.92, 7.67, 32.72], [9.94, 7.66, 30.53], [9.39, 10.05, 30.53], [5.22, 6.72, 39.5], [4.75, 9.07, 39.57], [4.75, 9.08, 37.28], [5.21, 6.72, 37.32], [5.22, 6.72, 35.01], [4.75, 9.08, 35.01], [4.74, 9.09, 32.73], [5.22, 6.71, 32.71], [5.19, 6.71, 30.54], [4.71, 9.03, 30.5], [2.39, 8.6, 39.5], [1.92, 10.96, 39.57], [1.92, 10.96, 37.28], [2.39, 8.6, 37.32], [2.39, 8.6, 35.01], [1.92, 10.96, 35.01], [1.93, 10.96, 32.73], [2.38, 8.6, 32.7], [2.38, 8.59, 30.47], [1.89, 10.98, 30.46], [11.81, 10.49, 39.5], [11.34, 0.6, 39.57], [11.34, 0.6, 37.28], [11.81, 10.49, 37.32], [11.81, 10.49, 35.01], [11.34, 0.6, 35.01], [11.35, 0.61, 32.75], [11.8, 10.5, 32.72], [11.79, 10.57, 30.51], [11.33, 0.61, 30.47], [8.98, 0.13, 39.5], [8.51, 2.48, 39.57], [8.52, 2.48, 37.28], [8.98, 0.13, 37.32], [8.98, 0.13, 35.01], [8.51, 2.48, 35.01], [8.51, 2.46, 32.76], [8.98, 0.14, 32.72], [8.99, 0.14, 30.52], [8.58, 2.49, 30.54], [7.1, 9.54, 39.5], [6.63, 11.9, 39.57], [6.63, 11.9, 37.28], [7.1, 9.54, 37.32], [7.1, 9.54, 35.01], [6.63, 11.9, 35.01], [6.62, 11.9, 32.76], [7.1, 9.55, 32.73], [7.16, 9.63, 30.54], [6.64, 11.89, 30.48], [4.28, 11.43, 39.5], [3.8, 1.54, 39.57], [3.81, 1.54, 37.28], [4.27, 11.43, 37.32], [4.28, 11.43, 35.01], [3.81, 1.54, 35.01], [3.79, 1.54, 32.73], [4.27, 11.41, 32.7], [4.26, 11.44, 30.48], [3.84, 1.5, 30.47], [1.45, 1.07, 39.5], [0.98, 3.42, 39.57], [0.98, 3.42, 37.28], [1.45, 1.07, 37.32], [1.45, 1.07, 35.01], [0.98, 3.42, 35.01], [0.98, 3.4, 32.72], [1.46, 1.08, 32.7], [1.47, 1.04, 30.47], [1.0, 3.47, 30.46], [10.87, 2.95, 39.5], [10.4, 5.31, 39.57], [10.4, 5.31, 37.28], [10.87, 2.95, 37.32], [10.87, 2.95, 35.01], [10.4, 5.31, 35.01], [10.4, 5.3, 32.75], [10.88, 2.96, 32.73], [10.82, 2.93, 30.53], [10.41, 5.37, 30.53], [6.16, 2.01, 39.5], [5.69, 4.37, 39.57], [5.69, 4.37, 37.28], [6.16, 2.01, 37.32], [6.16, 2.01, 35.01], [5.69, 4.37, 35.01], [5.68, 4.35, 32.73], [6.16, 2.0, 32.72], [6.17, 1.93, 30.54], [5.75, 4.35, 30.45], [3.33, 3.89, 39.5], [2.86, 6.25, 39.57], [2.87, 6.25, 37.28], [3.33, 3.89, 37.32], [3.33, 3.89, 35.01], [2.86, 6.25, 35.01], [2.86, 6.24, 32.74], [3.35, 3.89, 32.7], [3.34, 3.9, 30.47], [2.87, 6.23, 30.49]], "largest_force_eV_per_A": 0.029}, "notes_on_the_results": {"known_limit": "An outer plane is only partly filled on Cu₂HgSiTe₄(001) (which keeps Cu of a plane of Cu₂). Such a face's bare levels may be far from a real surface's, and so may the line-up where the crystals hardly bond. Against measurements of liquid metals on crystals with a gap, this method's works of separation did worse than predicting no change. They are those of ideal, clean faces, and can be many times the measured ones, above all on diamond, SiC and nitrides. Our DFT code often warns that a k-mesh, which is shifted off Γ, lacks the crystal's symmetry. For 107 bulk crystals with that warning, the HSE06 gaps were within 0.1 eV of VASP's. Its effect on the slabs is untested. "}, "run_times": ["structure search with the learned potential PET-MAD and D3 (258 atoms): 414 s on 16 vCPUs (AMD EPYC).", "r²SCAN+rVV10 potentials and edges of a bulk crystal in our DFT code (8 atoms): 10 s on 16 vCPUs (AMD EPYC).", "HSE06 band edges of a bulk crystal in our DFT code (8 atoms): 24 s on 16 vCPUs (AMD EPYC).", "r²SCAN+rVV10 relaxation of a slab in our DFT code, 3 runs (128 to 258 atoms): 89 to 2,230 s each on 16 vCPUs (AMD EPYC).", "r²SCAN+rVV10 single point of a slab in our DFT code (258 atoms): 1,102 s on 60 vCPUs (AMD EPYC).", "r²SCAN+rVV10 single point of a slab in our DFT code, 2 runs (128 to 130 atoms): 129 to 324 s each on 16 vCPUs (AMD EPYC)."]}